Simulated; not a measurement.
{"reaction": "AlF3 + (CH3)2NNH2 → Al(CH3N(CH3)NH)F2 + HF", "what": "Protolysis in the gas: the CH3N(CH3)NH of (CH3)2NNH2 takes the place of F on Al, and that leaves with its H.", "about": "One reaction of two uncharged molecules in the gas. The first is a precursor for atomic layer or chemical vapour deposition, a fragment of one or the product of its earlier exchanges, and the other a co-reactant, etchant, by-product or radical that it may meet. Such reactions run where doses overlap, and are only analogues of those on a surface. The reaction was listed by rule, so the same pair may react faster in another way, and its molecules may never have been made. Each is taken as a monomer, though some, such as BH3 and many of Al's, dimerise. Formulas show which atoms are joined, and no multiple bonds.", "method": {"program": "PySCF 2.15.1, in Gaussian basis sets with density fitting. Elements beyond Kr have scalar-relativistic core potentials, and lighter ones no relativity.", "search": "The learned potential OrbMol-v2 searched each molecule's shapes, conformers and spins. It sought the path from random guesses with the bonds half made, and by drawing the free molecules together, and followed each saddle down on both sides. Isomers of one complex are taken to interconvert freely.", "structures": "The lowest few forms of each molecule and the lowest path's saddles were relaxed in ωB97X-D3(BJ), in def2-TZVP with def2-SVP on C and H. So were that path's intermediates, and the reactants' complex and the deepest one where the potential binds them by over 34 kJ/mol, in one whole spin. That functional also gave the harmonic vibrations (by finite differences), the dipoles, the Mayer bond orders and the Hirshfeld charges, whose free atoms are spherical, spin-restricted Hartree–Fock ones.", "energies": "Single points on those structures in def2-TZVPD, with no counterpoise correction. ωB97M-V is the main method, and each molecule has the spin that is lowest in it. Open shells are unrestricted, and so is a singlet saddle, pair's complex or molecule with a partly filled d shell, where ωB97X-D3(BJ) finds that lower. Those states were tested for stability only in that functional, from which the others start. The d⁰ molecules of Cr, Ru and Os were tested too, unless a doubt says otherwise, but are taken as open shells only where all four functionals prefer that by 8 kJ/mol or more, since exact exchange favours it. Other singlet molecules are restricted and untested. r²SCAN has no exact exchange, and usually puts barriers too low. Spin–orbit coupling is left out, but for the levels of free O, OH and halogen atoms, which are from separate first-order PBE0 runs in our DFT code.", "CCSD(T)": "On restricted Hartree–Fock orbitals with a frozen core, in def2-TZVPP, plus MP2's change on going to def2-QZVPP. It isn't extrapolated to a complete basis. Transition metals' outer s and p shells, and the d shells of Ga to Br and In to I, are correlated in these valence bases with no counterpoise correction, which overbinds their saddles and complexes (by up to 26 kJ/mol, or 39%, in a few tests in MP2).", "thermal_terms": "Ideal gases at 1 bar, of rigid rotors with unscaled harmonic vibrations, each in one conformer. The entropy of modes under about 100 cm⁻¹ is damped by Grimme's formula. All the methods share these terms.", "rates": "Transition-state theory from the free reactants over each saddle, with Eckart's tunnelling. That is in series with their meeting, as hard spheres 5 Å across, and with the products' parting, by detailed balance with such a meeting (or for a single product, with its falling apart at kT/h). They're forward rates, in the limit of high pressure, with any complex in a steady state. An error of 10 kJ/mol changes one eightfold at 300 °C. The shared entropies' error can be tenfold too, and isn't in the spread."}, "known_errors": ["Against measurements on small molecules, ωB97M-V missed three of our five marks. Its reaction enthalpies are off by 7 kJ/mol on average (8%) in 27 cases with no transition metal, which passed, and by 20 (24%) in 14 with one, which missed. Its 16 rates of abstraction are off threefold on average, which passed. Its 12 other rates are off twentyfold, and their changes between like cases by 106%, which missed. The worst are its only two of transition metals: Ti(NMe2)4 with NH3 is ten million times too slow, for no known reason, and Fe(CO)4 with H2, which changes spin, 20,000 times too fast. Its 20 activation energies are off by 7 kJ/mol (42%), which missed. In that order CCSD(T), which lacks that Ti case, is off by 6%, 16%, elevenfold, eightfold and 21%. Four more cases have no calculated rate. Nearly all the rates are of silanes and germanes, and none is of Mo, W, Ru, Rh or Ir, nor of an exchange between centres, a silylation, an addition to an oxo or a transfer of O.", "In 47 random cases with a rate, most of them small, a separate search from other random starts gave one over ten times higher in 1 (2%), by 300,000 times, and over ten times lower in 2.", "DFT refines only the potential's lowest saddle for a stage, unless that fails. "], "molecules": {"AlF3": {"spin": "singlet", "reacting_bonds": ["Al–F 1.64 Å, order 1.15"], "charges_e": ["Al +0.86"], "dipole_D": 0.0, "symmetry_number": 6}, "(CH3)2NNH2": {"spin": "singlet", "reacting_bonds": ["H–N 1.01 Å, order 0.99"], "dipole_D": 1.7, "symmetry_number": 1}, "Al(CH3N(CH3)NH)F2": {"spin": "singlet", "reacting_bonds": ["Al–N 1.79 Å, order 0.94; summed over that group's 2 donor atoms, 1.48"], "charges_e": ["Al +0.63"], "dipole_D": 4.85, "symmetry_number": 1}, "HF": {"spin": "singlet", "reacting_bonds": ["H–F 0.93 Å, order 0.97"], "dipole_D": 1.9, "symmetry_number": 1}}, "reaction_enthalpy_at_298_K_kJ_mol": {"ωB97M-V": 54.2, "PW6B95-D3(BJ)": 53.0, "PBE0-D3(BJ)": 52.2, "r²SCAN-D4": 54.3, "CCSD(T)": 54.5, "range": "2.3 kJ/mol, 4% of their mean size", "signs": "agree"}, "of_which_zero_point_kJ_mol": -8.8, "reaction_entropy_at_298_K_J_mol_K": -19.9, "ωB97M-V_reaction_free_energy_at_1_bar_kJ_mol": {"100 °C": 61.8, "200 °C": 63.7, "300 °C": 65.4, "400 °C": 66.9}, "paths": [{"whole_spin": "singlet", "tries": 64, "path": "The lowest found. A lower one may exist.", "stages": [{"no_barrier": "On the potential the free products can fall together into the reactants' complex with no barrier. ωB97X-D3(BJ) single points at 18 places on that approach, from +35 to -243 kJ/mol over those molecules in their lowest spins, show none over 4 kJ/mol, though one between two of them wouldn't show, and that functional and basis tend to bind more than ωB97M-V does."}], "lowest_complexes_found": [{"what": "the reactants' complex", "enthalpy_over_the_free_reactants_at_298_K_kJ_mol": {"ωB97M-V": -185.7, "PW6B95-D3(BJ)": -182.2, "PBE0-D3(BJ)": -182.9, "r²SCAN-D4": -190.0, "range": "7.8 kJ/mol, 4% of their mean size", "signs": "agree"}, "entropy_at_298_K_J_mol_K": -171.0, "parting": ["Al–F 1.67 Å, order 1.03", "H–N 1.02 Å, order 0.97"], "forming": ["Al–N 1.97 Å, order 0.60; summed over that group's 2 donor atoms, 0.66", "H–F 2.55 Å, order 0.00"], "charge_on_the_first_reactants_atoms_e": -0.4}]}], "rates": {"no_saddle": "The methods enter only by the reaction's free energy, so their agreement says nothing of the rate's error.", "°C": [100, 200, 300, 400], "log10_rate_constant_cm3_per_molecule_and_s": {"ωB97M-V": [-17.9, -16.3, -15.1, -14.3], "PW6B95-D3(BJ)": [-17.8, -16.1, -15.0, -14.2], "PBE0-D3(BJ)": [-17.6, -16.0, -15.0, -14.2], "r²SCAN-D4": [-17.9, -16.3, -15.1, -14.3], "CCSD(T)": [-18.0, -16.3, -15.2, -14.4], "range": [0.4, 0.3, 0.2, 0.2]}, "ωB97M-V_log10_chance_per_collision": [-8.5, -6.9, -5.8, -5.0], "ωB97M-V_limited_at_300_°C_by": "the products' parting, so this is only a ceiling, and the need to line up can make the real rate far lower"}, "doubts": ["Some of these results are doubtful; see the notes after them."], "notes_on_the_results": {"doubts": ["At 100 °C and 1 bar a complex's free energy in ωB97M-V is 121 kJ/mol under both the free reactants' and the products'. So once collisions have cooled it the pair can be held there, and the products may come far more slowly than this rate, which counts only free reactants."]}, "run_times": ["search over shapes, conformers and spins, with the learned potential OrbMol-v2, 4 runs (2 to 14 atoms): 12 to 44 s each on 4 vCPUs (AMD EPYC, Intel Xeon).", "ωB97X-D3(BJ) relaxations and vibrations, and single points in four functionals, in PySCF, 3 runs (2 to 12 atoms): 10 to 291 s each on 4 vCPUs (AMD EPYC).", "ωB97X-D3(BJ) relaxations and vibrations, and single points in four functionals, in PySCF (14 atoms): 471 s on 8 vCPUs (Intel Xeon).", "search for a reaction's path, with the learned potential OrbMol-v2 (16 atoms): 270 s on 16 vCPUs (Intel Xeon).", "ωB97X-D3(BJ) single points along a path, in PySCF (16 atoms): 300 s on 8 vCPUs (Intel Xeon).", "ωB97X-D3(BJ) relaxation of a complex, its vibrations, and single points in four functionals, in PySCF (16 atoms): 961 s on 8 vCPUs (AMD EPYC).", "CCSD(T) in a triple-zeta basis, and MP2 in that and a quadruple-zeta one, in PySCF, 2 runs (2 to 4 atoms): 4 to 43 s each on 4 vCPUs (AMD EPYC).", "CCSD(T) in a triple-zeta basis, and MP2 in that and a quadruple-zeta one, in PySCF (12 atoms): 357 s on 8 vCPUs (AMD EPYC).", "CCSD(T) in a triple-zeta basis, and MP2 in that and a quadruple-zeta one, in PySCF (14 atoms): 1,101 s on 16 vCPUs (AMD EPYC)."]}